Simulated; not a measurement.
{"step": "SiClCH2CHCH2* → SiCH2CHCH2* + Cl*", "face": "CoSi₂(110)", "method": "r²SCAN+rVV10 single points in two plane-wave PAW programs, our DFT code and VASP 6.6.1 (at 600 eV, mostly on its GW or hard potentials, with real-space projectors and from a rough start in RPBE), on a saddle and the minima on its two sides, as rev-vdW-DF2 made them from a learned potential's path. They share the slab of 90 atoms, the k-mesh and the smearing. Both values are without spin, so that they can be compared. rev-vdW-DF2 found no moment at the saddle, though r²SCAN may have a lower, magnetic state. The minima needn't be the lowest states of the reactants and products, and a star marks what is adsorbed. This tests the programs, and says nothing of the functional's own error.", "bonded": {"before": "C to 1 Co (×2); Si to 1 Co and 2 Si", "top": "C to 1 Co (×2); Si to 2 Co and 4 Si; Cl to 1 Co", "after": "C to 1 Co (×2); Si to 2 Co and 4 Si; Cl to 1 Co and 1 Si"}, "top_above_the_minimum_before_it_eV": {"our DFT code": 0.344, "VASP": 0.349, "difference": "0.005 eV, 1.4% of their mean size"}, "top_above_the_minimum_after_it_eV": {"our DFT code": 0.63, "VASP": 0.626, "difference": "0.004 eV, 0.6% of their mean size"}, "run_times": ["r²SCAN+rVV10 single point on a slab in our DFT code, with a search for lower electronic states, 3 runs (100 atoms): 131 to 267 s each on 16 vCPUs (AMD EPYC, Intel Xeon)."]}